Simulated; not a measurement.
{"property": "nucleation of a metal on a surface: a small cluster, flat against heaped", "metal": "Ru", "atoms": 4, "substrate": "monolayer h-BN", "series": ["Ru clusters on monolayer h-BN, by the number of atoms", "Clusters of 4 atoms on monolayer h-BN, by the metal", "Clusters of 4 Ru atoms, by the substrate"], "slab": "It's one free-standing layer. Its cell has 50 atoms.", "method": "Plane-wave PAW DFT, with a dipole correction, a 2×2 k-mesh and 0.03 eV of Gaussian smearing, from which the energies are extrapolated to none. r²SCAN+rVV10 (cutoff 510 eV) chose the structures. PBEsol (510 eV) and rev-vdW-DF2 (510 eV) relaxed those again wherever they give a value, with no wider search. Each of these has its own lattice constant. HSE06+D3(BJ) (510 eV) gives single points on r²SCAN+rVV10's structures. In the DFT code each final energy had a search for lower electronic states with collinear spins, which doesn't try every magnetic order. There is no spin–orbit, zero-point or thermal term, and no vibrations were calculated. The free atom is in each method's lowest state, which needn't be the real atom's.", "search": "The learned potentials PET-MAD-S v1.6.0 and PET-OMat-S v1.0.0 (with D3) and a third one relaxed 470 random, grown and altered starts, and any that split or came within 4.3 Å of its periodic image was dropped. r²SCAN+rVV10 at 450 eV on a 1×1 k-mesh shifted off Γ began to relax 16 of their low structures, and went on with 6, of which 3 had the full settings. A potential also chose some of the relaxations' steps, but every structure here ends on DFT's own forces (at most 0.06 eV/Å, or 0.08 in the other relaxed methods).", "definitions": "A cluster is heaped if an atom sits on top of others, or stands over 1.2 Å above one and clearly further from the slab, so an upright one counts. Any other is called flat, and can be tilted, puckered or even three-dimensional. Either may be a saddle. One under which a bond of the slab has parted counts apart, as reacted. Reactions, alloying and defects weren't searched for. But for their difference, the energies are of the lower of flat and heaped, and a positive binding is a gain.", "known_errors": "This method missed our own marks against measurements. In r²SCAN+rVV10, dimers' binding on metals had a median error of 47% (0.09 eV; always guessing the measured median gives 34%), too strong in 6 of 14, with the right sign in 10 of 11 changes over 0.1 eV. Lone atoms' binding, nearly all on metals, had a median error of 26% (0.53 eV; always guessing the measured median gives 15%), too strong in 21 of 26, with the right sign in 48 of 62 changes over 0.1 eV. Whether the flat cluster of six is the lower gave the observed wetting in 50 of 59 pairs, and wrongly said 'wets' in 9 and 'does not wet' in 0, while guessing that metals alone are wetted gets 50. No nitride, silica or passivated face was among these. A search of twice the effort from another seed, on 25 random pairs of this sort, ended over 0.1 eV lower for 8 of 129 structures and as much higher for 1 (by at most 1.2 eV, or 11% of that one's binding against free atoms). It found 6 forms that the first hadn't, and missed 3. With a denser mesh (and a metal one layer thicker) or a wider sheet, the binding per atom of 12 clusters of four against free atoms moved by at most 0.09 eV (2%). Heaped less flat moved by at most 0.11 eV (10% of its mean size), but for one case whose new search missed the lowest heap, by 2.0 eV.", "doubts": ["Some of these results are doubtful; see the notes after them."], "energies_eV": {"heaped less flat, for the whole cluster (positive if flat is lower)": {"r²SCAN+rVV10": -0.4, "PBEsol": -0.29, "rev-vdW-DF2": -0.14, "HSE06+D3(BJ)": -0.46}, "binding per atom, against lone adatoms": {"r²SCAN+rVV10": 2.09, "PBEsol": 2.34, "rev-vdW-DF2": 2.32, "HSE06+D3(BJ)": 1.65}, "binding of the last atom, against a lone adatom": {"r²SCAN+rVV10": 3.08, "PBEsol": 3.82, "rev-vdW-DF2": 3.58}, "energy per atom over the bulk metal": {"r²SCAN+rVV10": 3.69, "PBEsol": 3.81, "rev-vdW-DF2": 3.65}, "binding per atom, against free atoms": {"r²SCAN+rVV10": 2.98, "PBEsol": 3.96, "rev-vdW-DF2": 3.51, "HSE06+D3(BJ)": 2.42}, "binding against two clusters, of 2 and 2 atoms": {"r²SCAN+rVV10": 4.01, "PBEsol": 4.45, "rev-vdW-DF2": 4.19, "HSE06+D3(BJ)": 3.7}}, "agreement_on_the_sign": {"heaped less flat, for the whole cluster (positive if flat is lower)": "all 4 methods agree", "binding per atom, against lone adatoms": "all 4 methods agree"}, "structures_in_r²SCAN+rVV10": {"surface_cell_ang": [[12.5, 0.0], [6.25, 10.82]], "flat": {"shape": "planar", "raised_atoms": 0, "distances_between_neighbours_ang": [2.24, 2.25, 2.28, 2.28, 3.17, 3.21], "each_atom's_nearest_in_the_slab_ang": ["N 2.45, B 2.62", "B 3.30", "N 2.36, B 2.52", "B 2.14"], "heights_over_the_clean_slab's_highest_atom_but_H_ang": [2.42, 2.89, 2.34, 2.13], "largest_move_of_a_slab_atom_but_H_ang": 0.37, "bader_charge_e": 0.28, "atoms'_Hirshfeld_moments_muB": [0.8, -1.0, 0.8, 1.3], "moment_of_the_cell_muB": 2.0, "highest_filled_and_lowest_empty_level_on_the_mesh_from_the_vacuum_eV": [-4.41, -3.39], "binding_within_the_cluster_lifted_off_and_frozen_eV": 10.31, "binding_of_that_frozen_cluster_to_the_slab_eV": 1.19, "distance_to_its_periodic_image_ang": 9.3, "atoms_from_its_middle_ang": ["Ru 0.81 -1.39 -0.02", "Ru 1.31 0.75 0.44", "Ru -0.75 1.41 -0.11", "Ru -1.37 -0.77 -0.31"], "nearest_slab_atoms_ang": ["B -1.26 -0.76 -2.45", "N -1.29 2.10 -2.31", "N 1.20 -2.21 -2.29", "B -0.02 1.36 -2.52", "N -2.56 -0.06 -2.48", "N -1.30 -2.24 -2.49", "B 1.20 -0.75 -2.53", "B -2.56 1.38 -2.37", "N -0.03 -0.05 -2.82", "B -0.06 -2.95 -2.37", "B -1.29 3.56 -2.33", "B 2.46 -2.94 -2.32", "B -3.81 -0.78 -2.50", "N 1.22 2.12 -2.63", "B -2.55 -2.95 -2.50", "B 2.46 1.39 -2.63", "N 2.47 -0.06 -2.63"]}, "heaped": {"shape": "three-dimensional", "raised_atoms": 1, "distances_between_neighbours_ang": [2.26, 2.35, 2.36, 2.39, 2.54, 2.65], "each_atom's_nearest_in_the_slab_ang": ["N 2.21, B 2.39, B 2.43", "N 2.36, B 2.71", "B 4.26", "N 2.28, B 2.52"], "heights_over_the_clean_slab's_highest_atom_but_H_ang": [2.17, 2.51, 4.3, 2.33], "largest_move_of_a_slab_atom_but_H_ang": 0.21, "bader_charge_e": 0.31, "atoms'_Hirshfeld_moments_muB": [0.5, 0.8, 1.9, 0.7], "moment_of_the_cell_muB": 4.0, "highest_filled_and_lowest_empty_level_on_the_mesh_from_the_vacuum_eV": [-4.2, -3.32], "binding_within_the_cluster_lifted_off_and_frozen_eV": 9.82, "binding_of_that_frozen_cluster_to_the_slab_eV": 2.08, "distance_to_its_periodic_image_ang": 10.0, "atoms_from_its_middle_ang": ["Ru 0.07 1.39 -0.66", "Ru -1.31 -0.54 -0.32", "Ru 0.03 -0.19 1.47", "Ru 1.22 -0.66 -0.50"], "nearest_slab_atoms_ang": ["N 0.05 1.62 -2.85", "N 1.32 -0.57 -2.78", "N -1.21 -0.58 -2.67", "B -1.21 0.90 -2.62", "B 1.32 0.90 -2.68", "B 0.06 -1.30 -2.64", "B 2.57 -1.29 -2.81", "B 0.05 3.07 -2.84", "B -2.46 -1.29 -2.76", "N 0.05 -2.74 -2.79", "N -2.46 1.61 -2.79", "N 2.57 1.61 -2.83", "N 2.56 -2.74 -2.82"]}}, "states_in_HSE06+D3(BJ)": {"flat": {"moment_of_the_cell_muB": 2.0, "highest_filled_and_lowest_empty_level_on_the_mesh_from_the_vacuum_eV": [-4.76, -2.8]}, "heaped": {"moment_of_the_cell_muB": 4.0, "highest_filled_and_lowest_empty_level_on_the_mesh_from_the_vacuum_eV": [-4.59, -2.74]}, "clean slab": {"band_edges_from_the_vacuum_on_a_3x3_mesh_through_Gamma_eV": [-6.57, -0.9]}, "D3's_part_of_heaped_less_flat_which_can_jump_with_coordination_eV": 0.27}, "lone_adatom": {"binding_against_the_free_atom_eV": {"r²SCAN+rVV10": 0.89, "PBEsol": 1.62, "rev-vdW-DF2": 1.19, "HSE06+D3(BJ)": 0.77}, "in_r²SCAN+rVV10": {"each_atom's_nearest_in_the_slab_ang": ["B 2.28, B 2.29, B 2.30, N 2.35, N 2.35, N 2.36"], "heights_over_the_clean_slab's_highest_atom_but_H_ang": [1.77], "largest_move_of_a_slab_atom_but_H_ang": 0.08, "bader_charge_e": 0.23, "atoms'_Hirshfeld_moments_muB": [1.9], "moment_of_the_cell_muB": 2.0, "highest_filled_and_lowest_empty_level_on_the_mesh_from_the_vacuum_eV": [-4.02, -2.66]}}, "free_atom's_unpaired_electrons": {"r²SCAN+rVV10": 4.0, "PBEsol": 4.0, "rev-vdW-DF2": 4.0, "HSE06+D3(BJ)": 4.0}, "bulk_metal_cohesive_energy_eV": {"r²SCAN+rVV10": 6.67, "PBEsol": 7.77, "rev-vdW-DF2": 7.16}, "clean_slab_in_r²SCAN+rVV10": {"band_edges_from_the_vacuum_on_a_3x3_mesh_through_Gamma_eV": [-6.04, -0.84]}, "other_runs": "Those of the lone adatom, the clean slab and the other references are in this pair's record of two atoms, and each smaller cluster's in its own.", "notes_on_the_results": {"doubts": ["The program questioned the state or energy of the heaped cluster in HSE06+D3(BJ) (dispersion_reference_change)."]}, "run_times": ["relaxations with a learned potential, and not DFT, 5 runs (54 atoms): 1 to 23 s each on one shared H100.", "search for a cluster's structures on the learned potential PET-MAD-S v1.6.0 (54 atoms): 554 s on 8 vCPUs (AMD EPYC).", "search for a cluster's structures on the learned potential PET-OMat-S v1.0.0 (54 atoms): 191 s on 8 vCPUs (Intel Xeon).", "r²SCAN+rVV10 points of a first look at a cluster, in the DFT code, 6 runs (54 atoms): 112 to 350 s each on 8 vCPUs (AMD EPYC, Intel Xeon).", "r²SCAN+rVV10 points of a first look at a cluster (first steps chosen on PET-MAD-S v1.6.0, corrected to them), in the DFT code, 7 runs (54 atoms): 93 to 713 s each on 8 vCPUs (AMD EPYC, AMD EPYC 9755, Intel Xeon).", "r²SCAN+rVV10 points of a first look at a cluster (first steps chosen on PET-OMat-S v1.0.0, corrected to them), in the DFT code, 3 runs (54 atoms): 112 to 316 s each on 8 vCPUs (AMD EPYC, Intel Xeon).", "r²SCAN+rVV10 points that relax a cluster (first steps chosen on PET-MAD-S v1.6.0, corrected to them), in the DFT code, 2 runs (54 atoms): 111 to 864 s each on 8 vCPUs (AMD EPYC, Intel Xeon).", "r²SCAN+rVV10 points that relax a cluster (first steps chosen on PET-OMat-S v1.0.0, corrected to them), in the DFT code, 2 runs (54 atoms): 197 to 198 s each on 8 vCPUs (AMD EPYC).", "r²SCAN+rVV10 points that relax a cluster, in the DFT code, 2 runs (54 atoms): 58 to 107 s each on 8 vCPUs (AMD EPYC, Intel Xeon).", "r²SCAN+rVV10 points that relax a cluster, with the search for lower states (first steps chosen on PET-OMat-S v1.0.0, corrected to them), in the DFT code, 2 runs (54 atoms): 640 to 836 s each on 16 vCPUs (AMD EPYC, AMD EPYC 9755).", "r²SCAN+rVV10 points that relax a cluster, with the search for lower states (first steps chosen on PET-MAD-S v1.6.0, corrected to them), in the DFT code (54 atoms): 257 s on 16 vCPUs (AMD EPYC).", "PBEsol points that relax a cluster, with the search for lower states (first steps chosen on PET-OMat-S v1.0.0, corrected to them), in the DFT code, 2 runs (54 atoms): 100 to 403 s each on 16 vCPUs (AMD EPYC).", "rev-vdW-DF2 points that relax a cluster, with the search for lower states (first steps chosen on PET-OMat-S v1.0.0, corrected to them), in the DFT code, 2 runs (54 atoms): 396 to 570 s each on 16 vCPUs (Intel Xeon).", "HSE06+D3(BJ) single point of a cluster on its slab, with the search for lower states, in the DFT code, 2 runs (54 atoms): 2,337 to 3,070 s each on 32 vCPUs (AMD EPYC, AMD EPYC 9755).", "r²SCAN+rVV10 single points of a cluster lifted off its slab, with the search for lower states, in the DFT code, 2 runs (4 atoms): 367 to 475 s each on 8 vCPUs (AMD EPYC 9755)."]}